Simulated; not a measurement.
{"series": "Adsorption of compounds of Hf on β-Si₃N₄(0001) with 6.0 OH and 6.0 NH per nm²", "what_changes": "the ligands", "about": "These values are gathered from the members' own records, and the series may have further members that aren't given here. A pair of members is compared in the methods that have both. The methods disagree on it if two put it in opposite orders, each by more than any stated margin, and it's otherwise too close to tell if one is within that margin. Signs are counted likewise. A percentage is null where the mean size is within the margin. Agreement between methods doesn't show that they're right.", "quantities": [{"quantity": "adsorption energy, in eV", "methods_and_checks": ["Plane-wave PAW DFT, with one adsorbate in a periodic slab's cell. A learned potential proposed the poses, r²SCAN+rVV10 relaxed the best, and the other functionals took its lowest structure, which they relaxed again on metals and left as it was elsewhere, so another form may be lower in them. Each value is for the lowest structure found in which the adsorbate stays whole, counted from the clean slab and the free adsorbate, and is negative for binding. A member that reacted in every start, or in effect in its lowest structure, is missing. Reactions weren't searched for and no barrier was calculated, so a member with no remark on a lower product may be only metastable too. Members can also differ in their cell, as each one's coverage shows, and unlike surfaces in their slab's thickness and in how fully they're ended."], "members": [{"member": "HfCl4", "note": "0.7 per nm²; Hf bonded to the surface's O at 1.96 Å, hydrogen-bonded, with 1 O–H bond of the slab opened; counted from a metastable form of the clean slab; its class is unchecked against measurements", "r²SCAN+rVV10": -1.46, "rev-vdW-DF2": -1.21, "RPBE-D3": -1.12, "HSE06-D3": -1.6, "ωB97M-V": -1.57}, {"member": "Hf(NMe2)4", "note": "0.7 per nm²; hydrogen-bonded; counted from a metastable form of the clean slab; the search also met a lower product of a reaction, at -2.04 eV in r²SCAN+rVV10; its class is unchecked against measurements", "r²SCAN+rVV10": -1.04, "rev-vdW-DF2": -0.86, "RPBE-D3": -0.89, "HSE06-D3": -1.03, "ωB97M-V": -1.05}, {"member": "HfCp(NMe2)3", "note": "0.7 per nm²; hydrogen-bonded; counted from a metastable form of the clean slab; the search also met a lower product of a reaction, at -1.45 eV in r²SCAN+rVV10; its class is unchecked against measurements", "r²SCAN+rVV10": -1.01, "rev-vdW-DF2": -0.85, "RPBE-D3": -0.87, "HSE06-D3": -1.03, "ωB97M-V": -1.04}, {"member": "Hf(NEtMe)4", "note": "0.7 per nm²; hydrogen-bonded; counted from a metastable form of the clean slab; the search also met a lower product of a reaction, at -2.03 eV in r²SCAN+rVV10; its class is unchecked against measurements", "r²SCAN+rVV10": -1.06, "rev-vdW-DF2": -0.93, "RPBE-D3": -0.97, "HSE06-D3": -1.1, "ωB97M-V": -1.06}], "agreement": {"margin": 0.05, "all methods": {"on_each_member's_sign": {"agree": 4, "disagree": 0}, "on_each_pair's_order": {"agree": 3, "disagree": 0, "too_close_to_tell": 3}}, "rev-vdW-DF2 against r²SCAN+rVV10": {"on_each_member's_sign": {"agree": 4, "disagree": 0}, "on_each_pair's_order": {"agree": 3, "disagree": 0, "too_close_to_tell": 3}, "mean_difference": 0.18, "mean_absolute_difference_as_percent_of_the_mean_size": 15.8, "mean_absolute_difference_in_changes_between_members_as_percent_of_their_mean_size": 27.7}, "RPBE-D3 against r²SCAN+rVV10": {"on_each_member's_sign": {"agree": 4, "disagree": 0}, "on_each_pair's_order": {"agree": 3, "disagree": 0, "too_close_to_tell": 3}, "mean_difference": 0.18, "mean_absolute_difference_as_percent_of_the_mean_size": 15.8, "mean_absolute_difference_in_changes_between_members_as_percent_of_their_mean_size": 55.5}, "HSE06-D3 against r²SCAN+rVV10": {"on_each_member's_sign": {"agree": 4, "disagree": 0}, "on_each_pair's_order": {"agree": 3, "disagree": 0, "too_close_to_tell": 3}, "mean_difference": -0.0475, "mean_absolute_difference_as_percent_of_the_mean_size": 4.6, "mean_absolute_difference_in_changes_between_members_as_percent_of_their_mean_size": 34.3}, "ωB97M-V against r²SCAN+rVV10": {"on_each_member's_sign": {"agree": 4, "disagree": 0}, "on_each_pair's_order": {"agree": 3, "disagree": 0, "too_close_to_tell": 3}, "mean_difference": -0.0375, "mean_absolute_difference_as_percent_of_the_mean_size": 3.3, "mean_absolute_difference_in_changes_between_members_as_percent_of_their_mean_size": 25.5}}}]}